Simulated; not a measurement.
{"formula": "Nb3V2Si3", "space_group": "P6_3/mcm", "property": "Bader charges", "method": {"name": "r²SCAN, with Bader's analysis of the density", "program": "our DFT code", "known_error": "In our tests on over 100 crystals, our DFT code's and VASP's mean charges of an element differed by 0.01 e in the median, and by about 0.3 e at most, in perchlorates, where our DFT code's match a calculation with all the electrons."}, "notes": ["A Bader charge is not an oxidation state: in a salt it's usually smaller, and in an alloy it also counts how the atoms share the space.", "Our own script averages the atoms' charges, and gives any maximum of the density on a bond between two like atoms of a non-metal or metalloid to those atoms.", "Electrons between the atoms, as in an electride, count as an atom's unless the density has a maximum there."], "values": {"mean_charges_e": {"Nb": 0.79, "V": 0.8, "Si": -1.33}, "mean_basin_volumes_Å3": {"Nb": 15.3, "V": 10.3, "Si": 17.0}}, "structure": {"cell": {"a": 7.385, "c": 4.983}, "sites": [["Nb", "6g", 0.2462, 0, 0.25], ["V", "4d", "1/3", "2/3", 0], ["Si", "6g", 0.5973, 0, 0.25]], "relaxed_in": "r²SCAN", "starting_structure": "a guess, made by putting other elements into another crystal's structure, and relaxing or resizing it with learned potentials"}, "ground_state": {"method": "r²SCAN", "program": "our DFT code", "energy_above_hull_meV_per_atom": 20, "magnetic_order": "none"}, "run_times": {"this_property": ["Our DFT code, r²SCAN single point with Bader charges (16 atoms, 490 k-points): 48 s on 4 vCPUs (AMD EPYC)."]}}